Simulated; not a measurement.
{"material": "P-62m TaN(10-10) on Cm InGa₃N₄(010) [wurtzite (11-20)]", "family": "metals on semiconductors and insulators", "design": {"substrate": "InGa3N4", "film": "TaN", "fit": 1}, "method": "One abrupt interface between two stoichiometric slabs in vacuum, at 0 K, with the film strained to the substrate. Indices are on the axes of each space group's standard setting. Each crystal was relaxed beforehand in r²SCAN+rVV10 in VASP. The learned potential PET-MAD ranked its faces and endings, and with D3 chose the arrangement, and but for magnetic metals and some other magnets set the film's thinning and inner displacements and each slab's far face, which DFT holds as they are. r²SCAN+rVV10 in our DFT code (PAW, 480 eV, dipole correction) relaxed up to 6 Å on each side of the interface, and the same atoms of each slab alone, for up to three pairs of endings. The values are those of the pair with the highest work of separation less the cost of its two cuts, which is the potential's less what the bare slabs gain in DFT. Band edges are those of the unstrained bulk crystals in HSE06, plus any spin–orbit shift from r²SCAN in VASP, lined up by the atoms' potentials in each slab's middle, and followed to the interface along any field there.", "check_against_measurements": {"summary": "The barriers were compared with published measurements on 249 pairs, whatever face was measured and with a pair's two barriers related by its measured gap, and were 0.45 eV off for electrons and 0.53 for holes (root mean square), with the largest misses on wide gaps. Their differences between two substrates under one metal beat predicting none, though for electrons only narrowly without the gaps of over 5 eV, but those between two metals on one substrate didn't: they were 0.44 eV off against 0.38, though 70% of those measured at 0.2 eV or more had the right sign. The works were compared with those of 62 pairs, mostly from liquid drops on ceramics or glass and then raised by 28% (the median by which the solid metals' calculated surface energies exceed their liquids' measured surface tensions), and were 0.76 J/m² too high on average, most of all on nitrides, SiC and diamond, and their differences were worse than predicting none (1.04 against 0.54 J/m²). The dipole is unchecked. Where two metals' barriers were calculated to differ by 0.65 eV or more, the measured difference was typically a third of that, so a ranking of metals is the calculation's, and may not hold in real contacts. The 25 electron barriers that were calculated at 0.6 eV or less, with 1.5 eV or more for holes, were 0.5 eV too low on average. About a fifth of the library was added after this comparison: most of its magnets, ordered alloys and semimetals, every crystal of over 24 atoms, and those with Pr, Nd or a noble gas. Eleven electron barriers with those metals, seven of them Cr's, were then 0.77 eV off, or 0.43 without Cr on BN, which was 2.2 eV too low. Three more were stopped unfinished.", "properties": {"electron barrier": {"bar": "missed, with an error in a change of substrate of 0.63 eV, against a bar of 0.40 and 1.31 for predicting no change", "least_change_taken_as_resolved": "0.65 eV"}, "hole barrier": {"bar": "missed, with an error in a change of substrate of 0.80 eV, against a bar of 0.40 and 1.71 for predicting no change", "least_change_taken_as_resolved": "0.8 eV"}}, "failed": {"a barrier's change between two metals on one substrate": "an error of 0.44 eV, against a bar of 0.40 and 0.38 for predicting no change", "work of separation": "an error in a change of 1.04 J/m², against a bar of 0.45 and 0.54 for predicting no change"}}, "known_limit": "Against measurements of liquid metals on crystals with a gap, this method's works of separation did worse than predicting no change. They are those of ideal, clean faces, and can be many times the measured ones, above all on diamond, SiC and nitrides. Our DFT code often warns that a k-mesh, which is shifted off Γ, lacks the crystal's symmetry. For 107 bulk crystals with that warning, the HSE06 gaps were within 0.1 eV of VASP's. Its effect on the slabs is untested.", "warnings": ["InGa₃N₄ is a small ordered cell, which stands for a crystal whose mixed atoms are usually disordered. Its gap and band edges may differ from a random one's by a few tenths of an eV.", "Nothing tests how far the two crystals would react in time, or whether this interface could be grown. Other faces, endings or oxygen contents can give very different values."], "caution": "Some of these results are doubtful; see the notes after them.", "substrate": {"formula": "InGa3N4", "space_group": "Cm", "lattice_lengths_A": [12.058, 3.263, 5.677], "face": "(010)", "cells_in_the_ending": 1, "outer_planes_before_relaxing": "InGa₃N₄, InGa₃N₄ at 1.6 Å", "on_the_relaxed_bare_face": "each element's outermost atom lies at a depth of 0.0 Å for N, 0.1 Å for In and 0.4 Å for Ga", "hse06_gap_eV": 2.19, "r2scan_rvv10_gap_without_spin_orbit_coupling_eV": 1.36, "spin_orbit_coupling_included": true, "bare_ionisation_energy_eV": 6.17, "bare_electron_affinity_eV": 3.99}, "film": {"formula": "TaN", "space_group": "P-62m", "lattice_lengths_A": [5.193, 5.193, 2.905], "face": "(10-10)", "cells_in_the_ending": 1, "outer_planes_before_relaxing": "TaN, TaN at 1.4 Å, TaN at 3.0 Å", "on_the_relaxed_bare_face": "each element's outermost atom lies at a depth of 0.0 Å for Ta and 0.1 Å for N", "note": "The lattice lengths are the unstrained crystal's, and the bare levels the strained film's.", "bare_work_function_eV": 4.76}, "fit": "4 cells of TaN(10-10) on 1 of InGa₃N₄(010), with [0001] along [001], in 60.5 Å² and 184 atoms; the film is strained by +2.7% and −2.3% in the plane and −0.4% along its normal", "values": {"electron_barrier_eV": 0.01, "hole_barrier_eV": 2.18, "work_of_separation_J_per_m2": 2.77, "shortest_distance_across_A": 2.05, "interface_dipole_eV": 0.77}, "standard_errors": {"work_of_separation_J_per_m2": 0.01, "electron_barrier_eV": 0.35, "hole_barrier_eV": 0.35, "interface_dipole_eV": 0.31, "shortest_distance_across_A": 0.01}, "definitions": {"electron_barrier_eV": "The substrate's conduction edge less the Fermi level.", "hole_barrier_eV": "The Fermi level less the substrate's valence edge.", "work_of_separation_J_per_m2": "The energy to part the interface into two relaxed slabs, with the film still strained.", "shortest_distance_across_A": "The shortest distance between an atom of the substrate and one of the film.", "interface_dipole_eV": "How far joining raises the film's levels against the substrate's, from where a common vacuum level puts them.", "standard_errors": "Rough allowances for tied endings, a field in a slab, charge in r²SCAN's bands or a semimetal's gap on the k-mesh. They aren't statistical, and leave out the method's own error."}, "search": ["the learned potential PET-MAD, with D3's dispersion, relaxed 48 placings of 3 pairs of endings, and has a work of separation of 2.82 J/m² for this one", "InGa₃N₄ ends, before relaxing and in one cell of its face, in InGa₃N₄, InGa₃N₄ at 1.6 Å", "TaN ends, before relaxing and in one cell of its face, in TaN, TaN at 1.4 Å, TaN at 3.0 Å", "InGa₃N₄'s indices are on its ordered cell's axes, and its (010) is the (11-20) face of its parent wurtzite"], "other_endings": ["in the same DFT with TaN ending in TaN, TaN at 1.8 Å, which ranks 0.06 J/m² behind: electron barrier 0.57 eV, hole barrier 1.62 eV, dipole +0.29 eV and work of separation 2.75 J/m², with a bare work function of 4.85 eV for TaN and N–Ga nearest across (its joined cell's furthest atom, of In, moved 0.54 Å)", "in the same DFT with TaN ending in TaN, TaN at 1.6 Å, TaN at 2.9 Å, which ranks 0.09 J/m² behind: electron barrier 0.08 eV, hole barrier 2.11 eV, dipole −0.15 eV and work of separation 2.78 J/m², with a bare work function of 3.92 eV for TaN and Ta–N nearest across (its joined cell's furthest atom, of N, moved 0.84 Å; less sure, for charge in r²SCAN's own bands)", "another pair of endings ties with the first, in this ranking or in the potential's alone, so its values could have come first"], "bonding": "shortest distance across 2.05 Å (Ta–N, the film's atom first); contacts within 1.17 times their covalent radii and 0.7 Å of both atoms' shortest: Ta–N 8.3 per nm² at 2.05–2.55 Å, N–Ga 1.7 per nm² at 2.23 Å, Ta–Ga 5.0 per nm² at 2.60–2.89 Å, Ta–In 3.3 per nm² at 2.69–3.37 Å", "structure": {"cell_A": [[5.677, 0.0, 0.0], [0.051, 10.665, 0.0], [0.0, 0.0, 50.4]], "symbols": "In Ga Ga Ga N N N N In Ga Ga Ga N N N N In Ga Ga Ga N N N N In Ga Ga Ga N N N N In Ga Ga Ga N N N N In Ga Ga Ga N N N N In Ga Ga Ga N N N N In Ga Ga Ga N N N N In Ga Ga Ga N N N N In Ga Ga Ga N N N N In Ga Ga Ga N N N N In Ga Ga Ga N N N N In Ga Ga Ga N N N N In Ga Ga Ga N N N N Ta N Ta N N Ta Ta N Ta N N Ta Ta N Ta N N Ta Ta N Ta N N Ta Ta N Ta N N Ta Ta N Ta N N Ta Ta N Ta N N Ta Ta N Ta N N Ta Ta N Ta N N Ta Ta N Ta N N Ta Ta N Ta N N Ta Ta N Ta N N Ta", "substrate_atoms": 112, "positions_from_the_learned_potential_A": [[2.76, 5.26, 7.76], [1.18, 2.55, 8.07], [2.64, 10.59, 8.04], [1.16, 7.87, 8.12], [2.9, 3.23, 7.82], [0.99, 0.77, 7.61], [2.8, 8.75, 7.95], [0.87, 6.09, 7.77], [5.63, 0.02, 9.29], [3.83, 8.04, 9.42], [5.7, 5.36, 9.35], [3.82, 2.66, 9.4], [5.69, 8.57, 9.48], [3.92, 6.1, 9.31], [0.02, 3.35, 9.41], [3.65, 0.7, 9.43], [2.88, 5.35, 11.01], [0.97, 2.7, 11.08], [2.79, 0.01, 11.07], [0.98, 7.96, 11.09], [2.87, 3.22, 11.06], [1.02, 0.77, 11.0], [2.85, 8.67, 11.08], [0.86, 6.0, 11.04], [0.0, 0.0, 12.67], [3.82, 8.04, 12.67], [5.67, 5.35, 12.67], [3.78, 2.62, 12.67], [0.04, 8.54, 12.67], [3.91, 6.12, 12.67], [5.66, 3.35, 12.67], [3.67, 0.67, 12.67], [2.87, 5.33, 14.31], [0.95, 2.71, 14.31], [2.81, 0.02, 14.31], [0.97, 7.96, 14.31], [2.86, 3.21, 14.31], [1.05, 0.78, 14.31], [2.85, 8.68, 14.31], [0.86, 6.0, 14.31], [0.0, 0.0, 15.94], [3.82, 8.04, 15.94], [5.67, 5.35, 15.94], [3.78, 2.62, 15.94], [0.04, 8.54, 15.94], [3.91, 6.12, 15.94], [5.66, 3.35, 15.94], [3.67, 0.67, 15.94], [2.87, 5.33, 17.57], [0.95, 2.71, 17.57], [2.81, 0.02, 17.57], [0.97, 7.96, 17.57], [2.86, 3.21, 17.57], [1.05, 0.78, 17.57], [2.85, 8.68, 17.57], [0.86, 6.0, 17.57], [0.0, 0.0, 19.2], [3.82, 8.04, 19.2], [5.67, 5.35, 19.2], [3.78, 2.62, 19.2], [0.04, 8.54, 19.2], [3.91, 6.12, 19.2], [5.66, 3.35, 19.2], [3.67, 0.67, 19.2], [2.87, 5.33, 20.83], [0.95, 2.71, 20.83], [2.81, 0.02, 20.83], [0.97, 7.96, 20.83], [2.86, 3.21, 20.83], [1.05, 0.78, 20.83], [2.85, 8.68, 20.83], [0.86, 6.0, 20.83], [0.0, 0.0, 22.46], [3.82, 8.04, 22.46], [5.67, 5.35, 22.46], [3.78, 2.62, 22.46], [0.04, 8.54, 22.46], [3.91, 6.12, 22.46], [5.66, 3.35, 22.46], [3.67, 0.67, 22.46], [2.87, 5.33, 24.1], [0.95, 2.71, 24.1], [2.81, 0.02, 24.1], [0.97, 7.96, 24.1], [2.86, 3.21, 24.1], [1.05, 0.78, 24.1], [2.85, 8.68, 24.1], [0.86, 6.0, 24.1], [0.08, 10.66, 25.76], [3.81, 8.06, 25.69], [5.68, 5.32, 25.7], [3.79, 2.65, 25.69], [5.7, 8.54, 25.69], [3.91, 6.12, 25.79], [5.65, 3.33, 25.68], [3.69, 0.69, 25.77], [2.93, 5.41, 27.49], [0.92, 2.66, 27.29], [2.85, 0.14, 27.41], [0.9, 7.88, 27.27], [2.79, 3.28, 27.29], [1.04, 0.73, 27.44], [2.74, 8.79, 27.31], [0.88, 5.94, 27.31], [0.43, 10.35, 29.21], [3.74, 8.26, 28.81], [0.26, 5.17, 29.0], [3.83, 2.8, 28.78], [5.59, 8.34, 28.82], [3.54, 6.38, 29.32], [5.61, 3.33, 28.76], [3.57, 0.93, 29.24], [0.91, 1.6, 42.79], [0.93, 3.49, 42.69], [5.21, 9.45, 41.32], [0.91, 0.46, 41.11], [0.93, 3.11, 40.01], [5.18, 1.49, 39.81], [0.96, 9.5, 38.3], [0.92, 0.89, 38.32], [5.18, 1.47, 36.81], [0.93, 3.1, 36.56], [0.92, 0.44, 35.55], [5.19, 4.15, 35.32], [0.92, 1.51, 33.81], [0.93, 3.57, 33.86], [5.22, 9.44, 32.34], [0.92, 0.36, 32.14], [0.98, 2.96, 31.28], [5.18, 1.56, 30.96], [0.93, 6.93, 42.79], [0.96, 8.82, 42.69], [5.19, 4.12, 41.32], [0.94, 5.8, 41.11], [0.95, 8.44, 40.01], [5.2, 6.82, 39.81], [0.93, 4.17, 38.3], [0.94, 6.22, 38.32], [5.2, 6.81, 36.81], [0.95, 8.43, 36.56], [0.94, 5.77, 35.56], [5.21, 9.47, 35.33], [0.95, 6.82, 33.81], [0.95, 8.87, 33.87], [5.2, 4.13, 32.32], [0.93, 5.71, 32.08], [1.0, 8.35, 31.23], [5.23, 6.89, 30.83], [3.75, 1.6, 42.79], [3.77, 3.49, 42.69], [2.38, 9.45, 41.32], [3.75, 0.46, 41.11], [3.77, 3.11, 40.01], [2.34, 1.49, 39.81], [3.8, 9.5, 38.3], [3.76, 0.89, 38.32], [2.34, 1.47, 36.81], [3.77, 3.1, 36.56], [3.75, 0.43, 35.56], [2.36, 4.15, 35.33], [3.77, 1.48, 33.81], [3.78, 3.54, 33.81], [2.38, 9.43, 32.35], [3.77, 0.38, 32.06], [3.7, 3.1, 30.97], [2.35, 1.42, 30.93], [3.77, 6.93, 42.79], [3.8, 8.82, 42.69], [2.35, 4.12, 41.32], [3.78, 5.8, 41.11], [3.79, 8.44, 40.01], [2.36, 6.82, 39.81], [3.77, 4.17, 38.3], [3.78, 6.22, 38.32], [2.37, 6.81, 36.81], [3.79, 8.43, 36.56], [3.78, 5.77, 35.56], [2.38, 9.47, 35.33], [3.79, 6.8, 33.79], [3.8, 8.86, 33.82], [2.35, 4.09, 32.33], [3.81, 5.72, 32.03], [3.74, 8.47, 30.99], [2.37, 6.79, 30.95]], "relaxed_positions_A": [[2.76, 5.26, 7.76], [1.18, 2.55, 8.07], [2.64, 10.59, 8.04], [1.16, 7.87, 8.12], [2.9, 3.23, 7.82], [0.99, 0.77, 7.61], [2.8, 8.75, 7.95], [0.87, 6.09, 7.77], [5.63, 0.02, 9.29], [3.83, 8.04, 9.42], [5.7, 5.36, 9.35], [3.82, 2.66, 9.4], [5.69, 8.57, 9.48], [3.92, 6.1, 9.31], [0.02, 3.35, 9.41], [3.65, 0.7, 9.43], [2.88, 5.35, 11.01], [0.97, 2.7, 11.08], [2.79, 0.01, 11.07], [0.98, 7.96, 11.09], [2.87, 3.22, 11.06], [1.02, 0.77, 11.0], [2.85, 8.67, 11.08], [0.86, 6.0, 11.04], [0.0, 0.0, 12.67], [3.82, 8.04, 12.67], [5.67, 5.35, 12.67], [3.78, 2.62, 12.67], [0.04, 8.54, 12.67], [3.91, 6.12, 12.67], [5.66, 3.35, 12.67], [3.67, 0.67, 12.67], [2.87, 5.33, 14.31], [0.95, 2.71, 14.31], [2.81, 0.02, 14.31], [0.97, 7.96, 14.31], [2.86, 3.21, 14.31], [1.05, 0.78, 14.31], [2.85, 8.68, 14.31], [0.86, 6.0, 14.31], [0.0, 0.0, 15.94], [3.82, 8.04, 15.94], [5.67, 5.35, 15.94], [3.78, 2.62, 15.94], [0.04, 8.54, 15.94], [3.91, 6.12, 15.94], [5.66, 3.35, 15.94], [3.67, 0.67, 15.94], [2.87, 5.33, 17.57], [0.95, 2.71, 17.57], [2.81, 0.02, 17.57], [0.97, 7.96, 17.57], [2.86, 3.21, 17.57], [1.05, 0.78, 17.57], [2.85, 8.68, 17.57], [0.86, 6.0, 17.57], [0.0, 0.0, 19.2], [3.82, 8.04, 19.2], [5.67, 5.35, 19.2], [3.78, 2.62, 19.2], [0.04, 8.54, 19.2], [3.91, 6.12, 19.2], [5.66, 3.35, 19.2], [3.67, 0.67, 19.2], [2.87, 5.33, 20.83], [0.95, 2.71, 20.83], [2.81, 0.02, 20.83], [0.97, 7.96, 20.83], [2.86, 3.21, 20.83], [1.05, 0.78, 20.83], [2.85, 8.68, 20.83], [0.86, 6.0, 20.83], [0.0, 0.0, 22.46], [3.82, 8.04, 22.46], [5.67, 5.35, 22.46], [3.78, 2.62, 22.46], [0.04, 8.54, 22.46], [3.91, 6.12, 22.46], [5.66, 3.35, 22.46], [3.67, 0.67, 22.46], [2.87, 5.33, 24.1], [0.95, 2.71, 24.1], [2.81, 0.02, 24.1], [0.97, 7.96, 24.1], [2.86, 3.21, 24.1], [1.05, 0.78, 24.1], [2.85, 8.68, 24.1], [0.86, 6.0, 24.1], [0.08, 10.66, 25.77], [3.81, 8.05, 25.71], [5.68, 5.32, 25.71], [3.79, 2.65, 25.7], [5.69, 8.55, 25.67], [3.91, 6.12, 25.79], [5.65, 3.33, 25.66], [3.69, 0.7, 25.76], [2.94, 5.4, 27.51], [0.92, 2.67, 27.29], [2.83, 0.13, 27.42], [0.9, 7.89, 27.28], [2.78, 3.28, 27.29], [1.04, 0.74, 27.43], [2.75, 8.77, 27.3], [0.89, 5.95, 27.3], [0.41, 10.36, 29.22], [3.75, 8.23, 28.83], [0.25, 5.2, 29.0], [3.82, 2.79, 28.8], [5.6, 8.36, 28.82], [3.58, 6.34, 29.35], [5.57, 3.38, 28.7], [3.56, 0.92, 29.28], [0.96, 1.58, 42.82], [0.98, 3.47, 42.72], [5.26, 9.43, 41.35], [0.96, 0.45, 41.14], [0.97, 3.09, 40.04], [5.22, 1.47, 39.84], [1.0, 9.49, 38.33], [0.97, 0.87, 38.35], [5.23, 1.46, 36.84], [0.98, 3.08, 36.59], [0.96, 0.41, 35.62], [5.24, 4.13, 35.36], [0.97, 1.48, 33.87], [0.98, 3.55, 33.88], [5.27, 9.47, 32.37], [0.97, 0.39, 32.16], [1.02, 3.01, 31.24], [5.23, 1.55, 31.0], [0.98, 6.91, 42.82], [1.0, 8.8, 42.72], [5.24, 4.1, 41.35], [0.99, 5.78, 41.14], [1.0, 8.42, 40.04], [5.25, 6.8, 39.84], [0.98, 4.15, 38.33], [0.99, 6.2, 38.35], [5.25, 6.79, 36.84], [1.0, 8.41, 36.59], [0.99, 5.75, 35.61], [5.26, 9.46, 35.37], [1.0, 6.8, 33.84], [1.0, 8.86, 33.89], [5.25, 4.15, 32.35], [0.99, 5.72, 32.08], [1.06, 8.39, 31.24], [5.28, 6.89, 30.87], [3.79, 1.58, 42.82], [3.82, 3.47, 42.72], [2.42, 9.43, 41.35], [3.8, 0.45, 41.14], [3.81, 3.09, 40.04], [2.39, 1.47, 39.84], [3.84, 9.49, 38.33], [3.8, 0.87, 38.35], [2.39, 1.46, 36.84], [3.81, 3.08, 36.59], [3.8, 0.41, 35.61], [2.4, 4.13, 35.36], [3.8, 1.46, 33.85], [3.82, 3.54, 33.85], [2.42, 9.45, 32.41], [3.8, 0.39, 32.11], [3.76, 3.11, 31.04], [2.37, 1.46, 30.96], [3.82, 6.91, 42.82], [3.84, 8.8, 42.72], [2.4, 4.1, 41.35], [3.82, 5.78, 41.14], [3.84, 8.42, 40.04], [2.41, 6.8, 39.84], [3.82, 4.15, 38.33], [3.83, 6.2, 38.35], [2.41, 6.79, 36.84], [3.84, 8.41, 36.59], [3.83, 5.74, 35.6], [2.43, 9.46, 35.37], [3.83, 6.78, 33.83], [3.85, 8.86, 33.86], [2.4, 4.11, 32.38], [3.84, 5.73, 32.07], [3.8, 8.48, 31.05], [2.41, 6.83, 30.97]], "largest_force_eV_per_A": 0.07}, "notes_on_the_results": {"warnings": ["The Fermi level has reached r²SCAN's own conduction band, whose carriers hold it back, so the barriers are less sure. The edges are read just behind the relaxed atoms."]}, "run_times": ["structure search with the learned potential PET-MAD and D3 (184 atoms): 506 s on 16 vCPUs (AMD EPYC).", "r²SCAN+rVV10 potentials and edges of a bulk crystal in our DFT code (8 atoms): 13 s on 16 vCPUs (AMD EPYC).", "HSE06 band edges of a bulk crystal in our DFT code (8 atoms): 9 s on 16 vCPUs (Intel Xeon).", "r²SCAN+rVV10 relaxation of a slab in our DFT code, 7 runs (72 to 184 atoms): 85 to 1,934 s each on 16 vCPUs (AMD EPYC, Intel Xeon).", "r²SCAN+rVV10 single point of a slab in our DFT code, 3 runs (184 atoms): 211 to 408 s each on 60 vCPUs (AMD EPYC, Intel Xeon).", "r²SCAN+rVV10 single point of a slab in our DFT code, 4 runs (72 to 112 atoms): 37 to 232 s each on 16 vCPUs (AMD EPYC, Intel Xeon)."]}